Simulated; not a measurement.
{"series": "The (001) films of MoSi2 (C11b) with both faces ending in Si that, as cut, lies 1.29 Å above the next layer, of Mo, with Cl on the upper face", "what_changes": "the thickness", "about": "These values are gathered from the members' own records, and the series may have further members that aren't given here. A pair of members is compared in the methods that have both. The methods disagree on it if two put it in opposite orders, each by more than any stated margin, and it's otherwise too close to tell if one is within that margin. Signs are counted likewise. A percentage is null where the mean size is within the margin. Agreement between methods doesn't show that they're right.", "quantities": [{"quantity": "the ballistic conductance per area along [010], in 1/(fΩ m²)", "methods_and_checks": ["Plane-wave DFT in VASP, for perfect, free-standing cuts through the crystal, relaxed in r²SCAN, and scaled to each other method's lattice. The cover has one atom in each repeat of the bare film, or 9.7 per nm². It's perfectly ordered, so it changes the bands but scatters nothing. Its atoms lie 3.2 Å apart, in rows that are 3.2 Å apart and run at 0° to [010] and 45° to [110]. Sizes are nominal. The ballistic conductance counts the open channels at 300 K, and isn't a resistivity. It hasn't been checked against measurements."], "members": [{"member": "0.78 nm, of Mo2ClSi4", "note": "Cl atoms this close in their rows probably repel one another, so they bind more weakly than in a sparser cover, and their overlap may be much of the change in conductance. Of the bare film. In r²SCAN, PBEsol and RPBE the conductance changes by over half within 0.1 eV of the chemical potential, so a small error in the levels would move it much.", "r²SCAN": 0.497, "PBEsol": 0.639, "RPBE": 0.596}, {"member": "1.17 nm, of Mo3ClSi6", "note": "Cl atoms this close in their rows probably repel one another, so they bind more weakly than in a sparser cover, and their overlap may be much of the change in conductance.", "r²SCAN": 0.344, "PBEsol": 0.376, "RPBE": 0.355}], "agreement": {"margin": 0.003, "all methods": {"on_each_member's_sign": {"agree": 2, "disagree": 0}, "on_each_pair's_order": {"agree": 1, "disagree": 0}}, "PBEsol against r²SCAN": {"on_each_member's_sign": {"agree": 2, "disagree": 0}, "on_each_pair's_order": {"agree": 1, "disagree": 0}, "mean_difference": 0.087, "mean_absolute_difference_as_percent_of_the_mean_size": 20.7, "mean_absolute_difference_in_changes_between_members_as_percent_of_their_mean_size": 71.9}, "RPBE against r²SCAN": {"on_each_member's_sign": {"agree": 2, "disagree": 0}, "on_each_pair's_order": {"agree": 1, "disagree": 0}, "mean_difference": 0.055, "mean_absolute_difference_as_percent_of_the_mean_size": 13.1, "mean_absolute_difference_in_changes_between_members_as_percent_of_their_mean_size": 57.5}}}, {"quantity": "the ballistic conductance per area along [110], in 1/(fΩ m²)", "methods_and_checks": ["Plane-wave DFT in VASP, for perfect, free-standing cuts through the crystal, relaxed in r²SCAN, and scaled to each other method's lattice. The cover has one atom in each repeat of the bare film, or 9.7 per nm². It's perfectly ordered, so it changes the bands but scatters nothing. Its atoms lie 3.2 Å apart, in rows that are 3.2 Å apart and run at 0° to [010] and 45° to [110]. Sizes are nominal. The ballistic conductance counts the open channels at 300 K, and isn't a resistivity. It hasn't been checked against measurements."], "members": [{"member": "0.78 nm, of Mo2ClSi4", "note": "Cl atoms this close in their rows probably repel one another, so they bind more weakly than in a sparser cover, and their overlap may be much of the change in conductance. Of the bare film. In r²SCAN, PBEsol and RPBE the conductance changes by over half within 0.1 eV of the chemical potential, so a small error in the levels would move it much.", "r²SCAN": 0.511, "PBEsol": 0.624, "RPBE": 0.592}, {"member": "1.17 nm, of Mo3ClSi6", "note": "Cl atoms this close in their rows probably repel one another, so they bind more weakly than in a sparser cover, and their overlap may be much of the change in conductance.", "r²SCAN": 0.352, "PBEsol": 0.394, "RPBE": 0.366}], "agreement": {"margin": 0.003, "all methods": {"on_each_member's_sign": {"agree": 2, "disagree": 0}, "on_each_pair's_order": {"agree": 1, "disagree": 0}}, "PBEsol against r²SCAN": {"on_each_member's_sign": {"agree": 2, "disagree": 0}, "on_each_pair's_order": {"agree": 1, "disagree": 0}, "mean_difference": 0.0775, "mean_absolute_difference_as_percent_of_the_mean_size": 18.0, "mean_absolute_difference_in_changes_between_members_as_percent_of_their_mean_size": 44.7}, "RPBE against r²SCAN": {"on_each_member's_sign": {"agree": 2, "disagree": 0}, "on_each_pair's_order": {"agree": 1, "disagree": 0}, "mean_difference": 0.0475, "mean_absolute_difference_as_percent_of_the_mean_size": 11.0, "mean_absolute_difference_in_changes_between_members_as_percent_of_their_mean_size": 42.1}}}, {"quantity": "the adsorption energy over half a molecule, in eV", "methods_and_checks": ["Plane-wave DFT in VASP, for perfect, free-standing cuts through the crystal, relaxed in r²SCAN, and scaled to each other method's lattice. The cover has one atom in each repeat of the bare film, or 9.7 per nm². It's perfectly ordered, so it changes the bands but scatters nothing. Its atoms lie 3.2 Å apart, in rows that are 3.2 Å apart and run at 0° to [010] and 45° to [110]. Sizes are nominal. The ballistic conductance counts the open channels at 300 K, and isn't a resistivity. It hasn't been checked against measurements."], "members": [{"member": "0.78 nm, of Mo2ClSi4", "note": "Cl atoms this close in their rows probably repel one another, so they bind more weakly than in a sparser cover, and their overlap may be much of the change in conductance. Of the bare film. In r²SCAN, PBEsol and RPBE the conductance changes by over half within 0.1 eV of the chemical potential, so a small error in the levels would move it much.", "r²SCAN": -2.17, "PBEsol": -2.06, "RPBE": -1.74}, {"member": "1.17 nm, of Mo3ClSi6", "note": "Cl atoms this close in their rows probably repel one another, so they bind more weakly than in a sparser cover, and their overlap may be much of the change in conductance.", "r²SCAN": -2.18, "PBEsol": -2.07, "RPBE": -1.74}], "agreement": {"margin": 0.03, "all methods": {"on_each_member's_sign": {"agree": 2, "disagree": 0}, "on_each_pair's_order": {"agree": 0, "disagree": 0, "too_close_to_tell": 1}}, "PBEsol against r²SCAN": {"on_each_member's_sign": {"agree": 2, "disagree": 0}, "on_each_pair's_order": {"agree": 0, "disagree": 0, "too_close_to_tell": 1}, "mean_difference": 0.11, "mean_absolute_difference_as_percent_of_the_mean_size": 5.1, "mean_absolute_difference_in_changes_between_members_as_percent_of_their_mean_size": null}, "RPBE against r²SCAN": {"on_each_member's_sign": {"agree": 2, "disagree": 0}, "on_each_pair's_order": {"agree": 0, "disagree": 0, "too_close_to_tell": 1}, "mean_difference": 0.435, "mean_absolute_difference_as_percent_of_the_mean_size": 20.0, "mean_absolute_difference_in_changes_between_members_as_percent_of_their_mean_size": null}}}]}